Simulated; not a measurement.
{"reaction": "ScBr3 + Al(N(CH3)2)3 → Sc(N(CH3)2)Br2 + Al(N(CH3)2)2Br", "what": "Exchange of ligands in the gas: Br on Sc changes places with N(CH3)2 on the Al of Al(N(CH3)2)3.", "about": "One reaction of two uncharged molecules in the gas. The first is a precursor for atomic layer or chemical vapour deposition, a fragment of one or the product of its earlier exchanges, and the other a co-reactant, etchant, by-product or radical that it may meet. Such reactions run where doses overlap, and are only analogues of those on a surface. The reaction was listed by rule, so the same pair may react faster in another way, and its molecules may never have been made. Each is taken as a monomer, though some, such as BH3 and many of Al's, dimerise. Formulas show which atoms are joined, and no multiple bonds.", "method": {"program": "PySCF 2.15.1, in Gaussian basis sets with density fitting. Elements beyond Kr have scalar-relativistic core potentials, and lighter ones no relativity.", "search": "The learned potential OrbMol-v2 searched each molecule's shapes, conformers and spins. It sought the path from random guesses with the bonds half made, and by drawing the free molecules together, and followed each saddle down on both sides. Isomers of one complex are taken to interconvert freely.", "structures": "The lowest few forms of each molecule and the lowest path's saddles were relaxed in ωB97X-D3(BJ), in def2-TZVP with def2-SVP on C and H. So were that path's intermediates, and the reactants' complex and the deepest one where the potential binds them by over 34 kJ/mol, in one whole spin. That functional also gave the harmonic vibrations (by finite differences), the dipoles, the Mayer bond orders and the Hirshfeld charges, whose free atoms are spherical, spin-restricted Hartree–Fock ones.", "energies": "Single points on those structures in def2-TZVPD, with no counterpoise correction. ωB97M-V is the main method, and each molecule has the spin that is lowest in it. Open shells are unrestricted, and so is a singlet saddle, pair's complex or molecule with a partly filled d shell, where ωB97X-D3(BJ) finds that lower. Those states were tested for stability only in that functional, from which the others start. The d⁰ molecules of Cr, Ru and Os were tested too, unless a doubt says otherwise, but are taken as open shells only where all four functionals prefer that by 8 kJ/mol or more, since exact exchange favours it. Other singlet molecules are restricted and untested. r²SCAN has no exact exchange, and usually puts barriers too low. Spin–orbit coupling is left out, but for the levels of free O, OH and halogen atoms, which are from separate first-order PBE0 runs in our DFT code.", "thermal_terms": "Ideal gases at 1 bar, of rigid rotors with unscaled harmonic vibrations, each in one conformer. The entropy of modes under about 100 cm⁻¹ is damped by Grimme's formula. All the methods share these terms.", "rates": "Transition-state theory from the free reactants over each saddle, with Eckart's tunnelling. That is in series with their meeting, as hard spheres 5 Å across, and with the products' parting, by detailed balance with such a meeting (or for a single product, with its falling apart at kT/h). They're forward rates, in the limit of high pressure, with any complex in a steady state. An error of 10 kJ/mol changes one eightfold at 300 °C. The shared entropies' error can be tenfold too, and isn't in the spread."}, "known_errors": ["Against measurements on small molecules, ωB97M-V missed three of our five marks. Its reaction enthalpies are off by 7 kJ/mol on average (8%) in 27 cases with no transition metal, which passed, and by 20 (24%) in 14 with one, which missed. Its 16 rates of abstraction are off threefold on average, which passed. Its 12 other rates are off twentyfold, and their changes between like cases by 106%, which missed. The worst are its only two of transition metals: Ti(NMe2)4 with NH3 is ten million times too slow, for no known reason, and Fe(CO)4 with H2, which changes spin, 20,000 times too fast. Its 20 activation energies are off by 7 kJ/mol (42%), which missed. In that order CCSD(T), which lacks that Ti case, is off by 6%, 16%, elevenfold, eightfold and 21%. Four more cases have no calculated rate. Nearly all the rates are of silanes and germanes, and none is of Mo, W, Ru, Rh or Ir, nor of an exchange between centres, a silylation, an addition to an oxo or a transfer of O.", "In 47 random cases with a rate, most of them small, a separate search from other random starts gave one over ten times higher in 1 (2%), by 300,000 times, and over ten times lower in 2.", "DFT refines only the potential's lowest saddle for a stage, unless that fails. "], "molecules": {"ScBr3": {"spin": "singlet", "reacting_bonds": ["Sc–Br 2.41 Å, order 1.12"], "charges_e": ["Sc +0.59"], "dipole_D": 0.01, "symmetry_number": 6}, "Al(N(CH3)2)3": {"spin": "singlet", "reacting_bonds": ["Al–N 1.78 Å, order 1.11"], "charges_e": ["Al +0.58"], "dipole_D": 0.0, "symmetry_number": 6}, "Sc(N(CH3)2)Br2": {"spin": "singlet", "reacting_bonds": ["Sc–N 1.93 Å, order 1.09"], "charges_e": ["Sc +0.62"], "dipole_D": 3.68, "symmetry_number": 2}, "Al(N(CH3)2)2Br": {"spin": "singlet", "reacting_bonds": ["Al–Br 2.26 Å, order 1.12"], "charges_e": ["Al +0.54"], "dipole_D": 2.36, "symmetry_number": 2}}, "reaction_enthalpy_at_298_K_kJ_mol": {"ωB97M-V": -4.4, "PW6B95-D3(BJ)": -3.1, "PBE0-D3(BJ)": -7.4, "r²SCAN-D4": -4.0, "range": "4.3 kJ/mol, of values near zero", "signs": "agree"}, "of_which_zero_point_kJ_mol": -0.1, "reaction_entropy_at_298_K_J_mol_K": 25.1, "ωB97M-V_reaction_free_energy_at_1_bar_kJ_mol": {"100 °C": -13.6, "200 °C": -16.0, "300 °C": -18.3, "400 °C": -20.6}, "paths": [{"whole_spin": "singlet", "tries": 88, "path": "The lowest found. A lower one may exist.", "stages": [{"no_barrier": "On the potential the free reactants can fall together into the products' complex with no barrier. ωB97X-D3(BJ) single points at 25 places on that approach, from +4 to -299 kJ/mol over those molecules in their lowest spins, show none over 4 kJ/mol, though one between two of them wouldn't show, and that functional and basis tend to bind more than ωB97M-V does."}], "lowest_complexes_found": [{"what": "the products' complex", "enthalpy_over_the_free_reactants_at_298_K_kJ_mol": {"ωB97M-V": -256.1, "PW6B95-D3(BJ)": -253.0, "PBE0-D3(BJ)": -258.5, "r²SCAN-D4": -245.8, "range": "12.7 kJ/mol, 5% of their mean size", "signs": "agree"}, "entropy_at_298_K_J_mol_K": -197.3, "parting": ["Sc–Br 4.69 Å, order 0.00", "Al–N 1.95 Å, order 0.61"], "forming": ["Sc–N 2.13 Å, order 0.61", "Al–Br 2.29 Å, order 1.12"], "other_bonds_between_the_two": ["Sc–N 2.13 Å, order 0.61"], "charge_on_the_first_reactants_atoms_e": -0.23}]}], "rates": {"no_saddle": "The methods enter only by the reaction's free energy, so their agreement says nothing of the rate's error.", "°C": [100, 200, 300, 400], "log10_rate_constant_cm3_per_molecule_and_s": {"hard spheres": [-9.7, -9.6, -9.6, -9.5]}, "ωB97M-V_log10_chance_per_collision": [0.0, 0.0, 0.0, 0.0], "ωB97M-V_limited_at_300_°C_by": "the reactants' meeting, so this is only a ceiling, and the need to line up can make the real rate far lower"}, "doubts": ["Some of these results are doubtful; see the notes after them."], "notes_on_the_results": {"doubts": ["At 100 °C and 1 bar a complex's free energy in ωB97M-V is 168 kJ/mol under both the free reactants' and the products'. So once collisions have cooled it the pair can be held there, and the products may come far more slowly than this rate, which counts only free reactants."]}, "run_times": ["search over shapes, conformers and spins, with the learned potential OrbMol-v2, 3 runs (4 to 20 atoms): 17 to 68 s each on 4 vCPUs (AMD EPYC, Intel Xeon).", "ωB97X-D3(BJ) relaxations and vibrations, and single points in four functionals, in PySCF, 3 runs (4 to 20 atoms): 132 to 1,232 s each on 8 vCPUs (AMD EPYC).", "search over shapes, conformers and spins, with the learned potential OrbMol-v2 (28 atoms): 123 s on 16 vCPUs (AMD EPYC).", "ωB97X-D3(BJ) relaxations and vibrations, and single points in four functionals, in PySCF (28 atoms): 1,302 s on 16 vCPUs (AMD EPYC).", "search for a reaction's path, with the learned potential OrbMol-v2 (32 atoms): 1,582 s on 16 vCPUs (AMD EPYC).", "ωB97X-D3(BJ) single points along a path, in PySCF (32 atoms): 2,756 s on 32 vCPUs (AMD EPYC).", "ωB97X-D3(BJ) relaxation of a complex, its vibrations, and single points in four functionals, in PySCF (32 atoms): 10,237 s on 32 vCPUs (AMD EPYC)."]}